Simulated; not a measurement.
{"series": "The (110) films of Al (fcc)", "what_changes": "the thickness", "about": "These values are gathered from the members' own records, and the series may have further members that aren't given here. A pair of members is compared in the methods that have both. The methods disagree on it if two put it in opposite orders, each by more than any stated margin, and it's otherwise too close to tell if one is within that margin. Signs are counted likewise. A percentage is null where the mean size is within the margin. Agreement between methods doesn't show that they're right.", "quantities": [{"quantity": "the ballistic conductance per area along [1-10], in 1/(fΩ m²)", "methods_and_checks": ["Plane-wave DFT in VASP, for perfect, free-standing cuts through the crystal, relaxed in r²SCAN in their shortest repeat, and scaled to each other method's lattice. Sizes are nominal. The ballistic conductance counts the open channels at 300 K, and isn't a resistivity. It hasn't been checked against measurements."], "members": [{"member": "0.42 nm, of Al3", "r²SCAN": 1.65, "PBEsol": 1.72, "RPBE": 1.69}, {"member": "0.71 nm, of Al5", "r²SCAN": 1.34, "PBEsol": 1.34, "RPBE": 1.34}, {"member": "1.13 nm, of Al8", "r²SCAN": 1.33, "PBEsol": 1.39, "RPBE": 1.39}, {"member": "1.83 nm, of Al13", "r²SCAN": 1.27, "PBEsol": 1.33, "RPBE": 1.32}, {"member": "2.96 nm, of Al21", "r²SCAN": 1.23, "PBEsol": 1.28, "RPBE": 1.27}], "agreement": {"margin": 0.04, "all methods": {"on_each_member's_sign": {"agree": 5, "disagree": 0}, "on_each_pair's_order": {"agree": 7, "disagree": 0, "too_close_to_tell": 3}}, "PBEsol against r²SCAN": {"on_each_member's_sign": {"agree": 5, "disagree": 0}, "on_each_pair's_order": {"agree": 7, "disagree": 0, "too_close_to_tell": 3}, "mean_difference": 0.048, "mean_absolute_difference_as_percent_of_the_mean_size": 3.5, "mean_absolute_difference_in_changes_between_members_as_percent_of_their_mean_size": 16.5}, "RPBE against r²SCAN": {"on_each_member's_sign": {"agree": 5, "disagree": 0}, "on_each_pair's_order": {"agree": 7, "disagree": 0, "too_close_to_tell": 3}, "mean_difference": 0.038, "mean_absolute_difference_as_percent_of_the_mean_size": 2.8, "mean_absolute_difference_in_changes_between_members_as_percent_of_their_mean_size": 14.3}}}, {"quantity": "the ballistic conductance per area along [001], in 1/(fΩ m²)", "methods_and_checks": ["Plane-wave DFT in VASP, for perfect, free-standing cuts through the crystal, relaxed in r²SCAN in their shortest repeat, and scaled to each other method's lattice. Sizes are nominal. The ballistic conductance counts the open channels at 300 K, and isn't a resistivity. It hasn't been checked against measurements."], "members": [{"member": "0.42 nm, of Al3", "r²SCAN": 1.24, "PBEsol": 1.23, "RPBE": 1.19}, {"member": "0.71 nm, of Al5", "r²SCAN": 1.04, "PBEsol": 1.01, "RPBE": 0.989}, {"member": "1.13 nm, of Al8", "r²SCAN": 1.3, "PBEsol": 1.32, "RPBE": 1.28}, {"member": "1.83 nm, of Al13", "r²SCAN": 1.19, "PBEsol": 1.25, "RPBE": 1.23}, {"member": "2.96 nm, of Al21", "r²SCAN": 1.22, "PBEsol": 1.26, "RPBE": 1.23}], "agreement": {"margin": 0.04, "all methods": {"on_each_member's_sign": {"agree": 5, "disagree": 0}, "on_each_pair's_order": {"agree": 7, "disagree": 0, "too_close_to_tell": 3}}, "PBEsol against r²SCAN": {"on_each_member's_sign": {"agree": 5, "disagree": 0}, "on_each_pair's_order": {"agree": 7, "disagree": 0, "too_close_to_tell": 3}, "mean_difference": 0.016, "mean_absolute_difference_as_percent_of_the_mean_size": 2.7, "mean_absolute_difference_in_changes_between_members_as_percent_of_their_mean_size": 40.4}, "RPBE against r²SCAN": {"on_each_member's_sign": {"agree": 5, "disagree": 0}, "on_each_pair's_order": {"agree": 7, "disagree": 0, "too_close_to_tell": 3}, "mean_difference": -0.0142, "mean_absolute_difference_as_percent_of_the_mean_size": 2.9, "mean_absolute_difference_in_changes_between_members_as_percent_of_their_mean_size": 42.5}}}, {"quantity": "the excess energy over the bulk and any surplus element, for the nominal surface, as a mean of both faces, in J/m²", "methods_and_checks": ["Plane-wave DFT in VASP, for perfect, free-standing cuts through the crystal, relaxed in r²SCAN in their shortest repeat, and scaled to each other method's lattice. Sizes are nominal. The ballistic conductance counts the open channels at 300 K, and isn't a resistivity. It hasn't been checked against measurements."], "members": [{"member": "0.42 nm, of Al3", "r²SCAN": 1.09, "PBEsol": 1.13, "RPBE": 0.89}, {"member": "0.71 nm, of Al5", "r²SCAN": 1.08, "PBEsol": 1.12, "RPBE": 0.87}, {"member": "1.13 nm, of Al8", "r²SCAN": 1.11, "PBEsol": 1.14, "RPBE": 0.9}, {"member": "1.83 nm, of Al13", "r²SCAN": 1.12, "PBEsol": 1.15, "RPBE": 0.9}, {"member": "2.96 nm, of Al21", "r²SCAN": 1.13, "PBEsol": 1.16, "RPBE": 0.92}], "agreement": {"margin": 0.03, "all methods": {"on_each_member's_sign": {"agree": 5, "disagree": 0}, "on_each_pair's_order": {"agree": 1, "disagree": 0, "too_close_to_tell": 9}}, "PBEsol against r²SCAN": {"on_each_member's_sign": {"agree": 5, "disagree": 0}, "on_each_pair's_order": {"agree": 1, "disagree": 0, "too_close_to_tell": 9}, "mean_difference": 0.034, "mean_absolute_difference_as_percent_of_the_mean_size": 3.1, "mean_absolute_difference_in_changes_between_members_as_percent_of_their_mean_size": null}, "RPBE against r²SCAN": {"on_each_member's_sign": {"agree": 5, "disagree": 0}, "on_each_pair's_order": {"agree": 1, "disagree": 0, "too_close_to_tell": 9}, "mean_difference": -0.21, "mean_absolute_difference_as_percent_of_the_mean_size": 19.0, "mean_absolute_difference_in_changes_between_members_as_percent_of_their_mean_size": null}}}]}